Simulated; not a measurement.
{"formula": "MnTaTe5", "space_group": "Cmcm", "property": "orbital make-up of the electronic states", "method": {"name": "r²SCAN+rVV10, with Löwdin's projections of the states", "program": "our DFT code", "known_error": "In our tests on 61 crystals, our DFT code and VASP agreed within 0.05 eV on a centre and 1 point on a share nine times in ten, but another choice of orbitals often changes a share by 10 to 60% of itself, and typically moves a centre by 0.1 eV, or by 0.3 for an early metal's d and 0.7 for a metal's p."}, "notes": ["Our DFT code projects the states on free atoms' orbitals, made orthogonal by Löwdin's method, and our own script averages over energy, so counts and shares are approximate.", "A shell's centre is the mean energy of the middle 80% of its filled states, over all its element's atoms, and its marks are the means around their 10% and 90% points. Its count includes its share of the bonds, so a formally empty shell has one too.", "Energies are from the Fermi level, and states are counted down to −12 eV, or −17 for Ta 5d, Te 5s and Te 5p. A shell may have gaps between its marks, so its centre is a mean and needn't be a level. Weight in a distant band can pull a mark far out, and the centre too.", "Densities of states are of both spins, and are converged to about 5%, except beside narrow peaks and in dips. Those at the Fermi level are averaged over about 0.1 eV, so beside a steep edge they take in its tail.", "The rest of the states lies in shells that aren't named, such as most elements' outer s, or in no orbital, as between the atoms. Most metals' empty p shells aren't projected on, so their neighbours' counts and shares take in part of that weight.", "These states are calculated without spin–orbit coupling, which would split Ta 5d and Te 5p.", "The remaining notes are on the crystal's structure and ground state.", "A non-collinear magnetic order, of which none was calculated, may be lower.", "r²SCAN+rVV10 can give a metal moments that are too large, or that the real one lacks, and can choose the wrong order."], "values": {"filled_shells": {"Mn 3d": {"electrons_per_atom": 5.5, "centre_eV": -3.34, "lower_mark_eV": -4.7, "upper_mark_eV": -1.6}, "Ta 5d": {"electrons_per_atom": 4.0, "centre_eV": -2.87, "lower_mark_eV": null, "upper_mark_eV": -1.1}, "Te 5s": {"electrons_per_atom": 1.9, "centre_eV": -11.43, "lower_mark_eV": -12.7, "upper_mark_eV": -7.4}, "Te 5p": {"electrons_per_atom": 4.2, "centre_eV": -3.08, "lower_mark_eV": -5.4, "upper_mark_eV": -0.9}}, "states_at_the_fermi_level_per_eV_per_atom": 0.2, "mean_states_per_eV_per_atom_in_ranges_from_the_fermi_level": {"−1.5 to 0 eV": 0.54, "−0.3 to 0 eV": 0.24, "0 to 0.3 eV": 0.21, "0 to 1.5 eV": 0.51}, "shares_at_the_fermi_level_percent": {"Te 5p": 69, "Ta 5d": 12, "Mn 3d": 11, "Te 5s": 3, "the rest": 5}, "states_at_the_fermi_level_per_eV_per_atom_of_its_element": {"Mn 3d": 0.16, "Ta 5d": 0.17, "Te 5s": 0.007, "Te 5p": 0.19}}, "structure": {"cell": {"a": 3.706, "b": 13.673, "c": 15.487}, "sites": [["Mn", "4a", 0, 0, 0], ["Ta", "4c", 0, 0.4881, 0.25], ["Te", "4c", 0, 0.8325, 0.25], ["Te", "8f", 0, 0.1, 0.148], ["Te", "8f", 0, 0.3863, 0.0786]], "relaxed_in": "r²SCAN+rVV10", "starting_structure": "a guess, made by putting other elements into another crystal's structure, and relaxing or resizing it with learned potentials"}, "ground_state": {"method": "r²SCAN+rVV10", "program": "our DFT code", "energy_above_hull_meV_per_atom": 22, "magnetic_order": "antiferromagnetic"}, "notes_on_the_results": {"notes": ["Part of Ta 5d lies far down, among the s bands, which pull its lower mark down to −8.0 eV, so that isn't given as a value.", "Within 1.5 eV of the Fermi level the density of states, per eV and atom and averaged over about 0.1 eV, is highest (1.04) at +1.25 eV. Within 1.5 eV of the Fermi level it is lowest (0.20) at the Fermi level."]}, "run_times": {"this_property": ["Our DFT code, r²SCAN+rVV10 single point with density of states (28 atoms, 90 k-points, 450-point k-mesh for the density of states, spin-polarised): 8.3 min on 16 vCPUs (AMD EPYC)."]}}